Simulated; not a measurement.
{"material": "Cmcm Sr₃Sn₂O₇(100) on P3₁21 Te(10-10)", "family": "junctions of semiconductors and insulators", "design": {"substrate": "Te", "film": "Sr3Sn2O7", "fit": 1}, "method": "One abrupt interface between two stoichiometric slabs in vacuum, at 0 K, with the film strained to the substrate. Indices are on the axes of each space group's standard setting. Each crystal was relaxed beforehand in r²SCAN+rVV10 in VASP. The learned potential PET-MAD ranked its faces and endings, and with D3 chose the arrangement, and but for magnetic metals and some other magnets set the film's thinning and inner displacements and each slab's far face, which DFT holds as they are. r²SCAN+rVV10 in our DFT code (PAW, 480 eV, dipole correction) relaxed up to 6 Å on each side of the interface, and the same atoms of each slab alone, for up to three pairs of endings. The values are those of the pair with the highest work of separation less the cost of its two cuts, which is the potential's less what the bare slabs gain in DFT. Band edges are those of the unstrained bulk crystals in HSE06, plus any spin–orbit shift from r²SCAN in VASP, lined up by the atoms' potentials in each slab's middle, and followed to the interface along any field there.", "check_against_measurements": {"summary": "The valence offsets were compared with published measurements on 103 pairs, whatever face was measured, and the conduction offsets on 40, many of them derived from measured gaps. They were 0.91 and 0.93 eV off (root mean square). Half of the valence offsets were within 0.38 eV, but 19 missed by over 1 eV, and the worst by 3.9 eV. Sorted afterwards, those with a face that is said to be made neutral by a partly filled plane, or with a warning of a field, did no better than predicting no change, and those with a gap of over 6 eV were about 1.2 eV off. The work and the dipole are unchecked. About a fifth of the library was added after this comparison: most of its magnets, ordered alloys and semimetals, every crystal of over 24 atoms, and those with Pr, Nd or a noble gas.", "properties": {"valence offset": {"bar": "missed, with a mean error in a change of 0.92 eV, against a bar of 0.35 and 1.76 for predicting no change", "least_change_taken_as_resolved": "0.95 eV"}, "conduction offset": {"bar": "missed, with a mean error in a change of 0.70 eV, against a bar of 0.35 and 1.42 for predicting no change", "least_change_taken_as_resolved": "0.95 eV"}}}, "known_limit": "Our DFT code often warns that a k-mesh, which is shifted off Γ, lacks the crystal's symmetry. For 107 bulk crystals with that warning, the HSE06 gaps were within 0.1 eV of VASP's. Its effect on the slabs is untested.", "warnings": ["Nothing tests how far the two crystals would react in time, or whether this interface could be grown. Other faces, endings or oxygen contents can give very different values."], "substrate": {"formula": "Te", "space_group": "P3_121", "lattice_lengths_A": [4.467, 4.467, 5.95], "face": "(10-10)", "cells_in_the_ending": 1, "outer_planes_before_relaxing": "Te, Te at 1.0 Å, Te at 2.1 Å", "hse06_gap_eV": 0.41, "r2scan_rvv10_gap_without_spin_orbit_coupling_eV": 0.34, "spin_orbit_coupling_included": true, "bare_ionisation_energy_eV": 4.7, "bare_electron_affinity_eV": 4.29}, "film": {"formula": "Sr3Sn2O7", "space_group": "Cmcm", "lattice_lengths_A": [20.533, 5.791, 5.709], "face": "(100)", "cells_in_the_ending": 1, "outer_planes_before_relaxing": "Sr₂O₂, Sn₂O₂ at 1.9 Å, O₂ at 2.3 Å", "on_the_relaxed_bare_face": "each element's outermost atom lies at a depth of 0.0 Å for O, 0.2 Å for Sr and 1.9 Å for Sn", "note": "The lattice lengths are the unstrained crystal's, and the bare levels the strained film's.", "hse06_gap_eV": 4.13, "r2scan_rvv10_gap_without_spin_orbit_coupling_eV": 3.16, "spin_orbit_coupling_included": true, "bare_ionisation_energy_eV": 5.54, "bare_electron_affinity_eV": 1.41}, "fit": "3 cells of Sr₃Sn₂O₇(100) on 4 of Te(10-10), with [001] along [0001], in 106.3 Å² and 216 atoms; the film is strained by +4.2% and +2.8% in the plane and −2.2% along its normal", "values": {"valence_offset_eV": -2.4, "conduction_offset_eV": 1.32, "work_of_separation_J_per_m2": 0.42, "shortest_distance_across_A": 2.23, "interface_dipole_eV": -1.55, "alignment": "straddling (type I), with the lower conduction edge in Te and the higher valence edge in Te"}, "standard_errors": {}, "definitions": {"valence_offset_eV": "The film's valence edge less the substrate's.", "conduction_offset_eV": "The film's conduction edge less the substrate's.", "work_of_separation_J_per_m2": "The energy to part the interface into two relaxed slabs, with the film still strained.", "shortest_distance_across_A": "The shortest distance between an atom of the substrate and one of the film.", "interface_dipole_eV": "How far joining raises the film's levels against the substrate's, from where a common vacuum level puts them."}, "search": ["the learned potential PET-MAD, with D3's dispersion, relaxed 32 placings, and has a work of separation of 0.48 J/m² for this one", "Te ends, before relaxing and in one cell of its face, in Te, Te at 1.0 Å, Te at 2.1 Å", "Sr₃Sn₂O₇ ends, before relaxing and in one cell of its face, in Sr₂O₂, Sn₂O₂ at 1.9 Å, O₂ at 2.3 Å"], "other_endings": [], "bonding": "shortest distance across 2.23 Å (O–Te, the film's atom first); contacts within 1.17 times their covalent radii and 0.7 Å of both atoms' shortest: O–Te 0.9 per nm² at 2.23 Å, Sr–Te 3.8 per nm² at 3.26–3.75 Å", "structure": {"cell_A": [[0.0, 5.95, 0.0], [-17.866, 0.0, 0.0], [0.0, 0.0, 56.0]], "symbols": "Te Te Te Te Te Te Te Te Te Te Te Te Te Te Te Te Te Te Te Te Te Te Te Te Te Te Te Te Te Te Te Te Te Te Te Te Te Te Te Te Te Te Te Te Te Te Te Te Te Te Te Te Te Te Te Te Te Te Te Te Te Te Te Te Te Te Te Te Te Te Te Te O O Sr Sr O O Sn Sn O O Sr Sr O O O O Sn Sn O O Sr Sr O O O O Sr Sr O O Sn Sn O O Sr Sr O O O O Sn Sn O O Sr Sr O O O O Sr Sr O O Sn Sn O O Sr Sr O O O O Sn Sn O O Sr Sr O O O O Sr Sr O O Sn Sn O O Sr Sr O O O O Sn Sn O O Sr Sr O O O O Sr Sr O O Sn Sn O O Sr Sr O O O O Sn Sn O O Sr Sr O O O O Sr Sr O O Sn Sn O O Sr Sr O O O O Sn Sn O O Sr Sr O O", "substrate_atoms": 72, "positions_from_the_learned_potential_A": [[-10.65, 5.84, 7.06], [-12.33, 1.9, 7.97], [-10.58, 3.88, 9.08], [-12.83, 5.94, 10.98], [-10.12, 1.98, 11.99], [-12.81, 3.97, 13.02], [-10.57, 0.0, 14.84], [-12.35, 1.98, 15.86], [-10.57, 3.97, 16.89], [-12.81, 0.0, 18.7], [-10.12, 1.98, 19.73], [-12.81, 3.97, 20.76], [-10.57, 0.0, 22.57], [-12.35, 1.98, 23.6], [-10.55, 3.96, 24.6], [-12.85, 0.07, 26.48], [-10.18, 1.98, 27.74], [-13.49, 4.23, 28.51], [-6.18, 5.84, 7.06], [-7.86, 1.9, 7.97], [-6.12, 3.88, 9.08], [-8.36, 5.94, 10.98], [-5.65, 1.98, 11.99], [-8.34, 3.97, 13.02], [-6.11, 0.0, 14.84], [-7.88, 1.98, 15.86], [-6.11, 3.97, 16.89], [-8.34, 0.0, 18.7], [-5.65, 1.98, 19.73], [-8.34, 3.97, 20.76], [-6.11, 0.0, 22.57], [-7.88, 1.98, 23.6], [-6.16, 3.99, 24.65], [-8.33, 0.04, 26.76], [-5.47, 1.86, 27.97], [-8.6, 4.03, 28.87], [-1.72, 5.84, 7.06], [-3.4, 1.9, 7.97], [-1.65, 3.88, 9.08], [-3.89, 5.94, 10.98], [-1.18, 1.98, 11.99], [-3.87, 3.97, 13.02], [-1.64, 0.0, 14.84], [-3.42, 1.98, 15.86], [-1.64, 3.97, 16.89], [-3.87, 0.0, 18.7], [-1.18, 1.98, 19.73], [-3.87, 3.97, 20.76], [-1.64, 0.0, 22.57], [-3.42, 1.98, 23.6], [-1.72, 3.97, 24.62], [-3.92, 5.79, 26.82], [-1.35, 1.81, 27.46], [-3.52, 3.74, 29.06], [-15.12, 5.84, 7.06], [-16.8, 1.9, 7.97], [-15.05, 3.88, 9.08], [-17.29, 5.94, 10.98], [-14.58, 1.98, 11.99], [-17.27, 3.97, 13.02], [-15.04, 0.0, 14.84], [-16.82, 1.98, 15.86], [-15.04, 3.97, 16.89], [-17.27, 0.0, 18.7], [-14.58, 1.98, 19.73], [-17.27, 3.97, 20.76], [-15.04, 0.0, 22.57], [-16.82, 1.98, 23.6], [-15.0, 3.97, 24.59], [-17.37, 0.03, 26.25], [-14.82, 2.01, 27.39], [-17.31, 3.85, 28.11], [-17.7, 3.3, 48.94], [-15.46, 5.79, 48.94], [-15.24, 3.21, 48.66], [-0.05, 5.87, 48.67], [-1.7, 4.54, 47.1], [-1.68, 1.56, 47.34], [-0.22, 3.05, 46.99], [-15.07, 0.1, 46.99], [-16.59, 4.56, 46.6], [-16.57, 1.58, 46.78], [-0.18, 0.12, 45.0], [-15.11, 3.03, 45.0], [-14.66, 0.22, 45.01], [-0.63, 2.92, 45.01], [-16.57, 4.55, 43.33], [-16.58, 1.57, 43.32], [-15.08, 0.09, 43.03], [-0.21, 3.06, 43.03], [-1.69, 4.55, 42.8], [-1.69, 1.58, 42.79], [-0.1, 0.08, 41.3], [-15.19, 3.07, 41.3], [-15.44, 0.08, 41.04], [-17.72, 3.07, 41.04], [-14.74, 3.07, 38.95], [-0.55, 0.08, 38.95], [-0.3, 3.06, 38.69], [-14.99, 0.08, 38.69], [-16.58, 4.55, 37.19], [-16.58, 1.57, 37.21], [-15.1, 3.06, 36.96], [-0.19, 0.09, 36.96], [-1.69, 4.55, 36.66], [-1.69, 1.58, 36.67], [-15.07, 5.91, 34.97], [-0.2, 2.96, 34.99], [-17.65, 0.18, 34.96], [-15.53, 3.16, 34.97], [-13.38, 4.37, 33.35], [-13.76, 1.4, 33.33], [-0.16, 0.14, 32.97], [-15.06, 3.1, 33.0], [-16.35, 4.77, 32.72], [-16.76, 1.81, 32.75], [-14.91, 0.37, 31.15], [-0.23, 3.33, 31.28], [-0.6, 5.91, 31.05], [-14.63, 2.9, 31.05], [-11.75, 3.3, 48.94], [-9.5, 5.79, 48.94], [-9.28, 3.21, 48.66], [-11.96, 5.87, 48.67], [-13.61, 4.54, 47.1], [-13.59, 1.56, 47.34], [-12.13, 3.05, 46.99], [-9.11, 0.1, 46.99], [-10.63, 4.56, 46.6], [-10.61, 1.58, 46.78], [-12.09, 0.12, 45.0], [-9.15, 3.03, 45.0], [-8.7, 0.22, 45.01], [-12.54, 2.92, 45.01], [-10.62, 4.55, 43.33], [-10.63, 1.57, 43.32], [-9.12, 0.09, 43.03], [-12.12, 3.06, 43.03], [-13.6, 4.55, 42.8], [-13.6, 1.58, 42.79], [-12.01, 0.08, 41.3], [-9.23, 3.07, 41.3], [-9.48, 0.08, 41.04], [-11.76, 3.07, 41.04], [-8.79, 3.07, 38.95], [-12.46, 0.08, 38.95], [-12.21, 3.06, 38.69], [-9.04, 0.08, 38.69], [-10.62, 4.55, 37.19], [-10.62, 1.57, 37.21], [-9.14, 3.06, 36.96], [-12.1, 0.09, 36.96], [-13.6, 4.55, 36.66], [-13.6, 1.58, 36.67], [-9.12, 5.93, 34.99], [-12.11, 2.94, 35.02], [-11.65, 0.19, 34.98], [-9.58, 3.15, 35.0], [-7.45, 4.36, 33.36], [-7.81, 1.44, 33.33], [-12.1, 0.12, 33.02], [-9.12, 3.11, 33.03], [-10.39, 4.76, 32.75], [-10.77, 1.78, 32.77], [-9.09, 0.4, 31.22], [-12.15, 3.28, 31.31], [-12.46, 5.92, 31.07], [-8.74, 2.88, 31.03], [-5.79, 3.3, 48.94], [-3.54, 5.79, 48.94], [-3.33, 3.21, 48.66], [-6.0, 5.87, 48.67], [-7.66, 4.54, 47.1], [-7.64, 1.56, 47.34], [-6.18, 3.05, 46.99], [-3.16, 0.1, 46.99], [-4.67, 4.56, 46.6], [-4.66, 1.58, 46.78], [-6.14, 0.12, 45.0], [-3.2, 3.03, 45.0], [-2.75, 0.22, 45.01], [-6.59, 2.92, 45.01], [-4.66, 4.55, 43.33], [-4.67, 1.57, 43.32], [-3.17, 0.09, 43.03], [-6.17, 3.06, 43.03], [-7.64, 4.55, 42.8], [-7.65, 1.58, 42.79], [-6.06, 0.08, 41.3], [-3.28, 3.07, 41.3], [-3.53, 0.08, 41.04], [-5.81, 3.07, 41.04], [-2.83, 3.07, 38.95], [-6.5, 0.08, 38.95], [-6.25, 3.06, 38.69], [-3.08, 0.08, 38.69], [-4.67, 4.55, 37.19], [-4.67, 1.57, 37.21], [-3.19, 3.06, 36.96], [-6.15, 0.09, 36.96], [-7.64, 4.55, 36.66], [-7.64, 1.58, 36.67], [-3.15, 5.93, 34.98], [-6.17, 2.94, 35.01], [-5.7, 0.19, 34.96], [-3.63, 3.15, 34.98], [-1.53, 4.37, 33.28], [-1.88, 1.45, 33.27], [-6.16, 0.12, 32.99], [-3.19, 3.1, 33.01], [-4.44, 4.75, 32.69], [-4.83, 1.79, 32.69], [-3.03, 0.36, 31.21], [-6.27, 3.32, 31.25], [-6.64, 5.86, 31.08], [-2.75, 2.87, 30.94]], "relaxed_positions_A": [[-10.65, 5.84, 7.06], [-12.33, 1.9, 7.97], [-10.58, 3.88, 9.08], [-12.83, 5.94, 10.98], [-10.12, 1.98, 11.99], [-12.81, 3.97, 13.02], [-10.57, 0.0, 14.84], [-12.35, 1.98, 15.86], [-10.57, 3.97, 16.89], [-12.81, 0.0, 18.7], [-10.12, 1.98, 19.73], [-12.81, 3.97, 20.76], [-10.57, 0.0, 22.57], [-12.35, 1.98, 23.6], [-10.56, 3.97, 24.62], [-12.81, 0.03, 26.4], [-10.18, 1.91, 27.7], [-13.41, 4.18, 28.45], [-6.18, 5.84, 7.06], [-7.86, 1.9, 7.97], [-6.12, 3.88, 9.08], [-8.36, 5.94, 10.98], [-5.65, 1.98, 11.99], [-8.34, 3.97, 13.02], [-6.11, 0.0, 14.84], [-7.88, 1.98, 15.86], [-6.11, 3.97, 16.89], [-8.34, 0.0, 18.7], [-5.65, 1.98, 19.73], [-8.34, 3.97, 20.76], [-6.11, 0.0, 22.57], [-7.88, 1.98, 23.6], [-6.15, 3.98, 24.64], [-8.35, -0.03, 26.71], [-5.42, 1.84, 28.0], [-8.63, 3.97, 28.84], [-1.72, 5.84, 7.06], [-3.4, 1.9, 7.97], [-1.65, 3.88, 9.08], [-3.89, 5.94, 10.98], [-1.18, 1.98, 11.99], [-3.87, 3.97, 13.02], [-1.64, 0.0, 14.84], [-3.42, 1.98, 15.86], [-1.64, 3.97, 16.89], [-3.87, 0.0, 18.7], [-1.18, 1.98, 19.73], [-3.87, 3.97, 20.76], [-1.64, 0.0, 22.57], [-3.42, 1.98, 23.6], [-1.7, 3.96, 24.61], [-3.84, 5.8, 26.79], [-1.29, 1.82, 27.42], [-3.51, 3.72, 29.03], [-15.12, 5.84, 7.06], [-16.8, 1.9, 7.97], [-15.05, 3.88, 9.08], [-17.29, 5.94, 10.98], [-14.58, 1.98, 11.99], [-17.27, 3.97, 13.02], [-15.04, 0.0, 14.84], [-16.82, 1.98, 15.86], [-15.04, 3.97, 16.89], [-17.27, 0.0, 18.7], [-14.58, 1.98, 19.73], [-17.27, 3.97, 20.76], [-15.04, 0.0, 22.57], [-16.82, 1.98, 23.6], [-15.01, 3.97, 24.59], [-17.33, 0.0, 26.22], [-14.74, 1.96, 27.33], [-17.25, 3.86, 28.11], [-17.7, 3.29, 48.94], [-15.46, 5.78, 48.94], [-15.24, 3.2, 48.67], [-0.05, 5.86, 48.67], [-1.7, 4.53, 47.1], [-1.68, 1.55, 47.35], [-0.22, 3.04, 47.0], [-15.07, 0.08, 46.99], [-16.59, 4.54, 46.6], [-16.57, 1.57, 46.79], [-0.18, 0.11, 45.0], [-15.11, 3.02, 45.0], [-14.66, 0.21, 45.01], [-0.63, 2.91, 45.01], [-16.58, 4.54, 43.33], [-16.58, 1.56, 43.33], [-15.08, 0.08, 43.03], [-0.21, 3.05, 43.03], [-1.69, 4.54, 42.8], [-1.69, 1.57, 42.79], [-0.1, 0.07, 41.3], [-15.19, 3.06, 41.3], [-15.44, 0.07, 41.05], [-17.72, 3.06, 41.05], [-14.74, 3.06, 38.95], [-0.55, 0.07, 38.95], [-0.3, 3.05, 38.69], [-15.0, 0.07, 38.69], [-16.58, 4.54, 37.2], [-16.58, 1.56, 37.21], [-15.1, 3.05, 36.97], [-0.19, 0.08, 36.96], [-1.69, 4.54, 36.67], [-1.69, 1.56, 36.67], [-15.07, 5.92, 34.97], [-0.2, 2.97, 34.99], [-17.66, 0.17, 34.96], [-15.53, 3.15, 34.98], [-13.4, 4.38, 33.34], [-13.75, 1.41, 33.33], [-0.16, 0.14, 32.98], [-15.06, 3.1, 33.0], [-16.35, 4.78, 32.73], [-16.76, 1.81, 32.76], [-14.9, 0.36, 31.15], [-0.25, 3.34, 31.28], [-0.62, 5.89, 31.06], [-14.64, 2.89, 31.06], [-11.75, 3.29, 48.94], [-9.5, 5.78, 48.94], [-9.29, 3.2, 48.67], [-11.96, 5.86, 48.67], [-13.61, 4.53, 47.1], [-13.59, 1.55, 47.35], [-12.13, 3.04, 47.0], [-9.11, 0.08, 46.99], [-10.63, 4.54, 46.6], [-10.61, 1.57, 46.79], [-12.09, 0.11, 45.0], [-9.15, 3.02, 45.0], [-8.7, 0.21, 45.01], [-12.54, 2.91, 45.01], [-10.62, 4.54, 43.33], [-10.63, 1.56, 43.33], [-9.12, 0.08, 43.03], [-12.12, 3.05, 43.03], [-13.6, 4.54, 42.8], [-13.6, 1.57, 42.79], [-12.01, 0.07, 41.3], [-9.23, 3.06, 41.3], [-9.48, 0.07, 41.05], [-11.77, 3.06, 41.05], [-8.79, 3.06, 38.95], [-12.46, 0.07, 38.95], [-12.21, 3.05, 38.69], [-9.04, 0.07, 38.69], [-10.63, 4.54, 37.2], [-10.62, 1.56, 37.21], [-9.14, 3.05, 36.97], [-12.1, 0.08, 36.96], [-13.6, 4.54, 36.67], [-13.6, 1.56, 36.67], [-9.12, 5.93, 34.99], [-12.12, 2.94, 35.02], [-11.66, 0.17, 34.99], [-9.58, 3.14, 35.0], [-7.46, 4.37, 33.37], [-7.8, 1.45, 33.34], [-12.09, 0.11, 33.02], [-9.12, 3.11, 33.04], [-10.39, 4.75, 32.75], [-10.76, 1.77, 32.78], [-9.08, 0.39, 31.21], [-12.16, 3.27, 31.32], [-12.46, 5.91, 31.07], [-8.72, 2.88, 31.05], [-5.79, 3.29, 48.94], [-3.55, 5.78, 48.94], [-3.33, 3.2, 48.67], [-6.0, 5.86, 48.67], [-7.66, 4.53, 47.1], [-7.64, 1.55, 47.35], [-6.18, 3.04, 47.0], [-3.16, 0.08, 46.99], [-4.68, 4.54, 46.6], [-4.66, 1.57, 46.79], [-6.14, 0.11, 45.0], [-3.2, 3.02, 45.0], [-2.75, 0.21, 45.01], [-6.59, 2.91, 45.01], [-4.66, 4.54, 43.33], [-4.67, 1.56, 43.33], [-3.17, 0.08, 43.03], [-6.17, 3.05, 43.03], [-7.64, 4.54, 42.8], [-7.65, 1.57, 42.79], [-6.06, 0.07, 41.3], [-3.28, 3.06, 41.3], [-3.53, 0.07, 41.05], [-5.81, 3.06, 41.05], [-2.83, 3.06, 38.95], [-6.5, 0.07, 38.95], [-6.25, 3.05, 38.69], [-3.08, 0.07, 38.69], [-4.67, 4.54, 37.2], [-4.67, 1.56, 37.21], [-3.19, 3.05, 36.97], [-6.15, 0.08, 36.96], [-7.65, 4.54, 36.67], [-7.65, 1.56, 36.67], [-3.15, 5.93, 34.98], [-6.17, 2.95, 35.02], [-5.7, 0.19, 34.97], [-3.63, 3.14, 34.99], [-1.54, 4.37, 33.29], [-1.88, 1.46, 33.27], [-6.17, 0.12, 32.99], [-3.19, 3.1, 33.01], [-4.45, 4.74, 32.7], [-4.82, 1.78, 32.69], [-3.04, 0.35, 31.22], [-6.27, 3.33, 31.26], [-6.65, 5.85, 31.09], [-2.76, 2.88, 30.96]], "largest_force_eV_per_A": 0.072}, "run_times": ["structure search with the learned potential PET-MAD and D3 (216 atoms): 430 s on 16 vCPUs (AMD EPYC).", "r²SCAN+rVV10 potentials and edges of a bulk crystal in our DFT code, 2 runs (3 to 24 atoms): 4 to 11 s each on 16 vCPUs (AMD EPYC).", "HSE06 band edges of a bulk crystal in our DFT code (3 atoms): 7 s on 16 vCPUs (AMD EPYC).", "HSE06 band edges of a bulk crystal in our DFT code (24 atoms): 8 s on 60 vCPUs (AMD EPYC).", "r²SCAN+rVV10 relaxation of a slab in our DFT code, 3 runs (72 to 216 atoms): 139 to 1,715 s each on 16 vCPUs (Intel Xeon).", "r²SCAN+rVV10 single point of a slab in our DFT code, 3 runs (72 to 216 atoms): 60 to 762 s each on 16 vCPUs (AMD EPYC, Intel Xeon)."]}